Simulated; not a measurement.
{"material": "Fm-3m Na₂Te(110) on P2/c InTaO₄(010)", "family": "junctions of semiconductors and insulators", "design": {"substrate": "InTaO4", "film": "Na2Te", "fit": 1}, "method": "One abrupt interface between two stoichiometric slabs in vacuum, at 0 K, with the film strained to the substrate. Indices are on the axes of each space group's standard setting. Each crystal was relaxed beforehand in r²SCAN+rVV10 in VASP. The learned potential PET-MAD ranked its faces and endings, and with D3 chose the arrangement, and but for magnetic metals and some other magnets set the film's thinning and inner displacements and each slab's far face, which DFT holds as they are. r²SCAN+rVV10 in our DFT code (PAW, 480 eV, dipole correction) relaxed up to 6 Å on each side of the interface, and the same atoms of each slab alone, for up to three pairs of endings. The values are those of the pair with the highest work of separation less the cost of its two cuts, which is the potential's less what the bare slabs gain in DFT. Band edges are those of the unstrained bulk crystals in HSE06, plus any spin–orbit shift from r²SCAN in VASP, lined up by the atoms' potentials in each slab's middle, and followed to the interface along any field there.", "check_against_measurements": {"summary": "The valence offsets were compared with published measurements on 103 pairs, whatever face was measured, and the conduction offsets on 40, many of them derived from measured gaps. They were 0.91 and 0.93 eV off (root mean square). Half of the valence offsets were within 0.38 eV, but 19 missed by over 1 eV, and the worst by 3.9 eV. Sorted afterwards, those with a face that is said to be made neutral by a partly filled plane, or with a warning of a field, did no better than predicting no change, and those with a gap of over 6 eV were about 1.2 eV off. The work and the dipole are unchecked. About a fifth of the library was added after this comparison: most of its magnets, ordered alloys and semimetals, every crystal of over 24 atoms, and those with Pr, Nd or a noble gas.", "properties": {"valence offset": {"bar": "missed, with a mean error in a change of 0.92 eV, against a bar of 0.35 and 1.76 for predicting no change", "least_change_taken_as_resolved": "0.95 eV"}, "conduction offset": {"bar": "missed, with a mean error in a change of 0.70 eV, against a bar of 0.35 and 1.42 for predicting no change", "least_change_taken_as_resolved": "0.95 eV"}}}, "known_limit": "Our DFT code often warns that a k-mesh, which is shifted off Γ, lacks the crystal's symmetry. For 107 bulk crystals with that warning, the HSE06 gaps were within 0.1 eV of VASP's. Its effect on the slabs is untested.", "warnings": ["Nothing tests how far the two crystals would react in time, or whether this interface could be grown. Other faces, endings or oxygen contents can give very different values."], "substrate": {"formula": "InTaO4", "space_group": "P2/c", "lattice_lengths_A": [4.837, 5.782, 5.162], "face": "(010)", "cells_in_the_ending": 1, "outer_planes_before_relaxing": "O₂, In at 0.3 Å, Ta at 1.2 Å, O₂ at 1.6 Å", "on_the_relaxed_bare_face": "each element's outermost atom lies at a depth of 0.0 Å for O, 0.5 Å for In and 1.1 Å for Ta", "hse06_gap_eV": 5.36, "r2scan_rvv10_gap_without_spin_orbit_coupling_eV": 4.31, "spin_orbit_coupling_included": true, "bare_ionisation_energy_eV": 8.05, "bare_electron_affinity_eV": 2.7}, "film": {"formula": "Na2Te", "space_group": "Fm-3m", "lattice_lengths_A": [7.223, 7.223, 7.223], "face": "(110)", "cells_in_the_ending": 1, "outer_planes_before_relaxing": "Na₂Te, Na₂Te at 2.6 Å", "on_the_relaxed_bare_face": "each element's outermost atom lies at a depth of 0.0 Å for Te and 0.1 Å for Na", "note": "The lattice lengths are the unstrained crystal's, and the bare levels the strained film's.", "hse06_gap_eV": 2.72, "r2scan_rvv10_gap_without_spin_orbit_coupling_eV": 2.66, "spin_orbit_coupling_included": true, "bare_ionisation_energy_eV": 5.1, "bare_electron_affinity_eV": 2.38}, "fit": "2 cells of Na₂Te(110) on 3 of InTaO₄(010), with [1-10] along [001], in 74.9 Å² and 192 atoms; the film is strained by +2.0% and −0.5% in the plane and −0.4% along its normal", "values": {"valence_offset_eV": 2.24, "conduction_offset_eV": -0.4, "work_of_separation_J_per_m2": 1.01, "shortest_distance_across_A": 2.27, "interface_dipole_eV": -0.71, "alignment": "straddling (type I), with the lower conduction edge in Na₂Te and the higher valence edge in Na₂Te"}, "standard_errors": {}, "definitions": {"valence_offset_eV": "The film's valence edge less the substrate's.", "conduction_offset_eV": "The film's conduction edge less the substrate's.", "work_of_separation_J_per_m2": "The energy to part the interface into two relaxed slabs, with the film still strained.", "shortest_distance_across_A": "The shortest distance between an atom of the substrate and one of the film.", "interface_dipole_eV": "How far joining raises the film's levels against the substrate's, from where a common vacuum level puts them."}, "search": ["the learned potential PET-MAD, with D3's dispersion, relaxed 32 placings, and has a work of separation of 1.03 J/m² for this one", "InTaO₄ ends, before relaxing and in one cell of its face, in O₂, In at 0.3 Å, Ta at 1.2 Å, O₂ at 1.6 Å", "Na₂Te ends, before relaxing and in one cell of its face, in Na₂Te, Na₂Te at 2.6 Å"], "other_endings": [], "bonding": "shortest distance across 2.27 Å (Na–O, the film's atom first); contacts within 1.17 times their covalent radii and 0.7 Å of both atoms' shortest: Na–O 8.0 per nm² at 2.27–2.68 Å, Te–In 2.7 per nm² at 2.82–2.83 Å", "structure": {"cell_A": [[0.12, 5.161, 0.0], [-14.512, 0.0, 0.0], [0.0, 0.0, 56.0]], "symbols": "O O In Ta O O O O Ta In O O O O In Ta O O O O Ta In O O O O In Ta O O O O Ta In O O O O In Ta O O O O Ta In O O O O In Ta O O O O Ta In O O O O In Ta O O O O Ta In O O O O In Ta O O O O Ta In O O O O In Ta O O O O Ta In O O O O In Ta O O O O Ta In O O O O In Ta O O O O Ta In O O O O In Ta O O O O Ta In O O O O In Ta O O O O Ta In O O Na Na Te Na Na Te Na Na Te Na Na Te Na Na Te Na Na Te Na Na Te Na Na Te Na Na Te Na Na Te Na Na Te Na Na Te Na Na Te Na Na Te Na Na Te Na Na Te", "substrate_atoms": 144, "positions_from_the_learned_potential_A": [[-8.37, 2.28, 7.25], [-6.09, 0.31, 7.25], [-9.59, 3.88, 7.78], [-7.23, 1.29, 8.37], [-8.2, 4.89, 8.88], [-6.13, 2.85, 8.88], [-6.21, 0.31, 10.03], [-8.25, 2.28, 10.03], [-7.17, 3.87, 10.48], [-9.64, 1.29, 11.29], [-5.93, 3.09, 11.66], [-8.4, 4.65, 11.66], [-8.46, 2.07, 13.01], [-5.99, 0.51, 13.01], [-9.58, 3.87, 13.35], [-7.23, 1.29, 14.21], [-8.18, 4.84, 14.63], [-6.15, 2.91, 14.63], [-6.21, 0.33, 15.81], [-8.24, 2.25, 15.81], [-7.17, 3.87, 16.22], [-9.64, 1.29, 17.08], [-5.93, 3.09, 17.42], [-8.4, 4.65, 17.42], [-8.46, 2.07, 18.8], [-5.99, 0.51, 18.8], [-9.58, 3.87, 19.14], [-7.23, 1.29, 20.0], [-8.18, 4.84, 20.41], [-6.15, 2.91, 20.41], [-6.21, 0.33, 21.59], [-8.24, 2.25, 21.59], [-7.17, 3.87, 22.0], [-9.64, 1.29, 22.86], [-5.93, 3.09, 23.2], [-8.4, 4.65, 23.2], [-8.49, 2.05, 24.57], [-6.0, 0.46, 24.53], [-9.64, 3.85, 24.9], [-7.28, 1.19, 25.71], [-8.16, 4.7, 26.13], [-6.09, 2.73, 26.16], [-6.23, 0.16, 27.31], [-8.25, 2.1, 27.34], [-7.17, 3.71, 27.75], [-9.58, 1.25, 28.72], [-5.97, 2.85, 28.97], [-8.34, 4.46, 28.95], [-3.53, 2.28, 7.25], [-1.25, 0.31, 7.25], [-4.75, 3.88, 7.78], [-2.39, 1.29, 8.37], [-3.36, 4.89, 8.88], [-1.3, 2.85, 8.88], [-1.37, 0.31, 10.03], [-3.41, 2.28, 10.03], [-2.33, 3.87, 10.48], [-4.81, 1.29, 11.29], [-1.09, 3.09, 11.66], [-3.57, 4.65, 11.66], [-3.63, 2.07, 13.01], [-1.15, 0.51, 13.01], [-4.75, 3.87, 13.35], [-2.39, 1.29, 14.21], [-3.35, 4.84, 14.63], [-1.31, 2.91, 14.63], [-1.37, 0.33, 15.81], [-3.41, 2.25, 15.81], [-2.33, 3.87, 16.22], [-4.81, 1.29, 17.08], [-1.09, 3.09, 17.42], [-3.57, 4.65, 17.42], [-3.63, 2.07, 18.8], [-1.15, 0.51, 18.8], [-4.75, 3.87, 19.14], [-2.39, 1.29, 20.0], [-3.35, 4.84, 20.41], [-1.31, 2.91, 20.41], [-1.37, 0.33, 21.59], [-3.41, 2.25, 21.59], [-2.33, 3.87, 22.0], [-4.81, 1.29, 22.86], [-1.09, 3.09, 23.2], [-3.57, 4.65, 23.2], [-3.61, 2.12, 24.54], [-1.13, 0.53, 24.57], [-4.75, 3.87, 24.91], [-2.33, 1.39, 25.71], [-3.39, 5.0, 26.16], [-1.33, 3.04, 26.12], [-1.36, 0.48, 27.34], [-3.37, 2.41, 27.32], [-2.32, 4.03, 27.75], [-4.81, 1.29, 28.21], [-1.13, 3.3, 28.94], [-3.53, 4.88, 28.96], [-13.21, 2.28, 7.25], [-10.92, 0.31, 7.25], [0.09, 3.88, 7.78], [-12.07, 1.29, 8.37], [-13.04, 4.89, 8.88], [-10.97, 2.85, 8.88], [-11.04, 0.31, 10.03], [-13.09, 2.28, 10.03], [-12.0, 3.87, 10.48], [0.03, 1.29, 11.29], [-10.77, 3.09, 11.66], [-13.24, 4.65, 11.66], [-13.3, 2.07, 13.01], [-10.83, 0.51, 13.01], [0.09, 3.87, 13.35], [-12.06, 1.29, 14.21], [-13.02, 4.84, 14.63], [-10.99, 2.91, 14.63], [-11.05, 0.33, 15.81], [-13.08, 2.25, 15.81], [-12.0, 3.87, 16.22], [0.03, 1.29, 17.08], [-10.77, 3.09, 17.42], [-13.24, 4.65, 17.42], [-13.3, 2.07, 18.8], [-10.83, 0.51, 18.8], [0.09, 3.87, 19.14], [-12.06, 1.29, 20.0], [-13.02, 4.84, 20.41], [-10.99, 2.91, 20.41], [-11.05, 0.33, 21.59], [-13.08, 2.25, 21.59], [-12.0, 3.87, 22.0], [0.03, 1.29, 22.86], [-10.77, 3.09, 23.2], [-13.24, 4.65, 23.2], [-13.29, 2.06, 24.62], [-10.84, 0.52, 24.62], [-14.37, 3.89, 24.9], [-12.06, 1.29, 25.84], [-13.01, 4.84, 26.22], [-11.0, 2.91, 26.22], [-10.99, 0.32, 27.45], [-13.13, 2.26, 27.46], [-12.01, 3.87, 27.86], [-0.03, 1.33, 28.72], [-10.89, 2.96, 29.04], [-13.11, 4.79, 29.06], [-10.49, 1.25, 48.69], [-13.73, 1.31, 48.69], [-12.05, 3.86, 48.75], [-13.86, 3.84, 46.26], [-10.24, 3.87, 46.27], [-1.22, 1.28, 46.33], [-10.29, 1.26, 43.74], [-13.9, 1.29, 43.74], [-12.04, 3.86, 43.74], [-13.86, 3.84, 41.2], [-10.22, 3.87, 41.2], [-1.21, 1.28, 41.2], [-10.29, 1.26, 38.66], [-13.9, 1.29, 38.65], [-12.04, 3.86, 38.66], [-13.86, 3.84, 36.11], [-10.22, 3.87, 36.11], [-1.21, 1.28, 36.11], [-10.45, 1.26, 33.74], [-13.78, 1.3, 33.72], [-12.05, 3.86, 33.63], [-13.9, 3.84, 30.95], [-10.24, 3.89, 30.99], [-1.06, 1.23, 31.35], [-3.24, 1.25, 48.69], [-6.47, 1.31, 48.69], [-4.79, 3.86, 48.75], [-6.6, 3.84, 46.26], [-2.98, 3.87, 46.27], [-8.48, 1.28, 46.33], [-3.04, 1.26, 43.74], [-6.65, 1.29, 43.74], [-4.78, 3.86, 43.74], [-6.61, 3.84, 41.2], [-2.96, 3.87, 41.2], [-8.47, 1.28, 41.2], [-3.04, 1.26, 38.66], [-6.65, 1.29, 38.65], [-4.78, 3.86, 38.66], [-6.61, 3.84, 36.11], [-2.96, 3.87, 36.11], [-8.47, 1.28, 36.11], [-3.1, 1.26, 33.62], [-6.59, 1.29, 33.61], [-4.78, 3.86, 33.49], [-6.83, 3.84, 30.89], [-2.77, 3.9, 30.91], [-8.65, 1.34, 31.37]], "relaxed_positions_A": [[-8.37, 2.28, 7.25], [-6.09, 0.31, 7.25], [-9.59, 3.88, 7.78], [-7.23, 1.29, 8.37], [-8.2, 4.89, 8.88], [-6.13, 2.85, 8.88], [-6.21, 0.31, 10.03], [-8.25, 2.28, 10.03], [-7.17, 3.87, 10.48], [-9.64, 1.29, 11.29], [-5.93, 3.09, 11.66], [-8.4, 4.65, 11.66], [-8.46, 2.07, 13.01], [-5.99, 0.51, 13.01], [-9.58, 3.87, 13.35], [-7.23, 1.29, 14.21], [-8.18, 4.84, 14.63], [-6.15, 2.91, 14.63], [-6.21, 0.33, 15.81], [-8.24, 2.25, 15.81], [-7.17, 3.87, 16.22], [-9.64, 1.29, 17.08], [-5.93, 3.09, 17.42], [-8.4, 4.65, 17.42], [-8.46, 2.07, 18.8], [-5.99, 0.51, 18.8], [-9.58, 3.87, 19.14], [-7.23, 1.29, 20.0], [-8.18, 4.84, 20.41], [-6.15, 2.91, 20.41], [-6.21, 0.33, 21.59], [-8.24, 2.25, 21.59], [-7.17, 3.87, 22.0], [-9.64, 1.29, 22.86], [-5.93, 3.09, 23.2], [-8.4, 4.65, 23.2], [-8.48, 2.05, 24.56], [-6.0, 0.47, 24.53], [-9.64, 3.85, 24.91], [-7.28, 1.19, 25.72], [-8.16, 4.71, 26.13], [-6.1, 2.74, 26.17], [-6.22, 0.17, 27.31], [-8.26, 2.11, 27.34], [-7.17, 3.72, 27.76], [-9.58, 1.25, 28.73], [-5.98, 2.86, 28.98], [-8.35, 4.47, 28.94], [-3.53, 2.28, 7.25], [-1.25, 0.31, 7.25], [-4.75, 3.88, 7.78], [-2.39, 1.29, 8.37], [-3.36, 4.89, 8.88], [-1.3, 2.85, 8.88], [-1.37, 0.31, 10.03], [-3.41, 2.28, 10.03], [-2.33, 3.87, 10.48], [-4.81, 1.29, 11.29], [-1.09, 3.09, 11.66], [-3.57, 4.65, 11.66], [-3.63, 2.07, 13.01], [-1.15, 0.51, 13.01], [-4.75, 3.87, 13.35], [-2.39, 1.29, 14.21], [-3.35, 4.84, 14.63], [-1.31, 2.91, 14.63], [-1.37, 0.33, 15.81], [-3.41, 2.25, 15.81], [-2.33, 3.87, 16.22], [-4.81, 1.29, 17.08], [-1.09, 3.09, 17.42], [-3.57, 4.65, 17.42], [-3.63, 2.07, 18.8], [-1.15, 0.51, 18.8], [-4.75, 3.87, 19.14], [-2.39, 1.29, 20.0], [-3.35, 4.84, 20.41], [-1.31, 2.91, 20.41], [-1.37, 0.33, 21.59], [-3.41, 2.25, 21.59], [-2.33, 3.87, 22.0], [-4.81, 1.29, 22.86], [-1.09, 3.09, 23.2], [-3.57, 4.65, 23.2], [-3.61, 2.11, 24.53], [-1.13, 0.53, 24.56], [-4.75, 3.87, 24.93], [-2.34, 1.39, 25.72], [-3.39, 5.0, 26.17], [-1.34, 3.03, 26.13], [-1.35, 0.46, 27.33], [-3.39, 2.4, 27.32], [-2.32, 4.02, 27.75], [-4.81, 1.29, 28.27], [-1.12, 3.28, 28.94], [-3.52, 4.87, 28.97], [-13.21, 2.28, 7.25], [-10.92, 0.31, 7.25], [0.09, 3.88, 7.78], [-12.07, 1.29, 8.37], [-13.04, 4.89, 8.88], [-10.97, 2.85, 8.88], [-11.04, 0.31, 10.03], [-13.09, 2.28, 10.03], [-12.0, 3.87, 10.48], [0.03, 1.29, 11.29], [-10.77, 3.09, 11.66], [-13.24, 4.65, 11.66], [-13.3, 2.07, 13.01], [-10.83, 0.51, 13.01], [0.09, 3.87, 13.35], [-12.06, 1.29, 14.21], [-13.02, 4.84, 14.63], [-10.99, 2.91, 14.63], [-11.05, 0.33, 15.81], [-13.08, 2.25, 15.81], [-12.0, 3.87, 16.22], [0.03, 1.29, 17.08], [-10.77, 3.09, 17.42], [-13.24, 4.65, 17.42], [-13.3, 2.07, 18.8], [-10.83, 0.51, 18.8], [0.09, 3.87, 19.14], [-12.06, 1.29, 20.0], [-13.02, 4.84, 20.41], [-10.99, 2.91, 20.41], [-11.05, 0.33, 21.59], [-13.08, 2.25, 21.59], [-12.0, 3.87, 22.0], [0.03, 1.29, 22.86], [-10.77, 3.09, 23.2], [-13.24, 4.65, 23.2], [-13.28, 2.06, 24.62], [-10.84, 0.52, 24.62], [-14.37, 3.89, 24.91], [-12.06, 1.29, 25.85], [-13.01, 4.84, 26.23], [-11.0, 2.91, 26.23], [-10.99, 0.32, 27.45], [-13.13, 2.27, 27.46], [-12.01, 3.87, 27.87], [-0.04, 1.33, 28.73], [-10.9, 2.95, 29.06], [-13.1, 4.8, 29.07], [-10.51, 1.26, 48.76], [-13.75, 1.31, 48.76], [-12.07, 3.87, 48.82], [-13.87, 3.85, 46.34], [-10.25, 3.87, 46.34], [-1.24, 1.28, 46.41], [-10.31, 1.27, 43.81], [-13.92, 1.29, 43.81], [-12.06, 3.86, 43.81], [-13.88, 3.85, 41.27], [-10.23, 3.88, 41.27], [-1.23, 1.28, 41.27], [-10.31, 1.27, 38.73], [-13.92, 1.29, 38.73], [-12.06, 3.86, 38.73], [-13.88, 3.85, 36.18], [-10.23, 3.88, 36.18], [-1.23, 1.28, 36.18], [-10.44, 1.27, 33.77], [-13.81, 1.3, 33.75], [-12.07, 3.86, 33.65], [-13.89, 3.83, 30.97], [-10.24, 3.91, 31.01], [-1.09, 1.2, 31.35], [-3.25, 1.26, 48.76], [-6.49, 1.31, 48.76], [-4.81, 3.87, 48.82], [-6.62, 3.85, 46.34], [-3.0, 3.87, 46.34], [-8.49, 1.28, 46.41], [-3.05, 1.27, 43.81], [-6.66, 1.29, 43.81], [-4.8, 3.86, 43.81], [-6.62, 3.85, 41.27], [-2.98, 3.88, 41.27], [-8.49, 1.28, 41.27], [-3.05, 1.27, 38.73], [-6.66, 1.29, 38.73], [-4.8, 3.86, 38.73], [-6.62, 3.85, 36.18], [-2.98, 3.88, 36.18], [-8.49, 1.28, 36.18], [-3.09, 1.26, 33.67], [-6.61, 1.3, 33.68], [-4.8, 3.86, 33.52], [-6.8, 3.85, 30.93], [-2.81, 3.88, 30.94], [-8.63, 1.37, 31.39]], "largest_force_eV_per_A": 0.05}, "run_times": ["structure search with the learned potential PET-MAD and D3 (192 atoms): 463 s on 16 vCPUs (AMD EPYC).", "r²SCAN+rVV10 potentials and edges of a bulk crystal in our DFT code, 2 runs (3 to 12 atoms): 5 s each on 16 vCPUs (AMD EPYC).", "HSE06 band edges of a bulk crystal in our DFT code, 2 runs (3 to 12 atoms): 6 to 8 s each on 16 vCPUs (AMD EPYC).", "r²SCAN+rVV10 relaxation of a slab in our DFT code, 3 runs (48 to 192 atoms): 68 to 632 s each on 16 vCPUs (AMD EPYC).", "r²SCAN+rVV10 single point of a slab in our DFT code, 3 runs (48 to 192 atoms): 26 to 254 s each on 16 vCPUs (AMD EPYC, Intel Xeon)."]}